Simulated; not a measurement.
{"film": "amorphous In–Ga oxide (In:Ga = 1:1)", "defect": "an oxygen vacancy", "series": "Oxygen vacancies in amorphous In–Ga oxide (In:Ga = 1:1), from site to site", "method": "Plane-wave PAW DFT in our DFT code, at the one k-point (¼, ¼, ¼) and at the film's own fixed lattice. r²SCAN found the structures, with the middle of a smooth cutoff at 330 eV in the searches and then at 540 eV. HSE06, DD-PBE0 and HISS are single points at those structures, at 510 eV. DD-PBE0 has 1/ε∞ = 0.275 of exact exchange, by the film's calculated ε∞, and HISS is a double range-separated hybrid. An even number of electrons was relaxed without spin, and then tested for a lower magnetic state in r²SCAN, but in the hybrids only at saddles with a narrow gap. \"HSE06, relaxed\" is no single point, but has each structure converged again in HSE06. At each charge DFT relaxed starting structures about the site, and for a full shell that stayed there a learned potential proposed more. The lowest form at the site was taken, which needn't be the lowest in the cell. Where hops were searched, it then settled, step by step, into any lower minimum that it reaches with its electrons kept, either over less than 0.2 eV or, if that minimum is no hop away, by a way no higher than its lowest hop. Values are for the settled form unless they say otherwise. A vacancy lies at that O site of the perfect film which is left over when all O are matched to those by the least movement, so it can move while trapped electrons stay on some of the same metals. An ionised one often settles at another site, and its main level then includes that move. Annealing, which wasn't done, would let an ionised one find lower sites and the glass close up further about it, and so raise its levels. A hop moves an O or H by over 1.5 Å to another site, or changes what an H is bonded to. It keeps any trapped electrons at every minimum and saddle on its way, and in r²SCAN has a barrier back of at least 0.15 eV. Its barrier is r²SCAN's highest saddle over the start, with no zero-point energy or correction for images. Where it has several, those within 0.1 eV of that one were tested too, and some lower ones, as where its prefactor is large. Its rate adds the waiting time over any of them that lengthens the wait by a quarter or more in some method. An untested one may still be the slowest. A rate is along that one way, and counts no time in any minimum but the start. A hop's end may fall further. A single hop may be undone, so these aren't the activation energies of diffusion. Climbing-image nudged elastic bands (NEBs) ran towards the likeliest neighbouring minima. A saddle was sought at each hump, and any that converged was relaxed down both sides, until saddles, or NEBs with no hump, joined the two ends, or a few rounds had run. The lowest hops found are given, with each sort of end in turn. Rates are from harmonic transition-state theory with quantum modes and no thermal expansion, times Skodje and Truhlar's tunnelling factor for a parabolic barrier. A prefactor is one saddle's rate divided by exp(−barrier/kT), so it includes the zero-point energy, which the barrier leaves out. Every method's rate has r²SCAN's prefactor, in which any other mode within 15 cm⁻¹ of zero counts as 15. The modes are the whole cell's, at the lower cutoff. Structures and charges are r²SCAN's. In, Ga and Zn count as bonded to O within 2.65, 2.35 and 2.5 Å, and to H within 2.45, 2.2 and 2.25. A bond to O is broken or made if it passes that by 0.15 Å on both sides. Coordinates are in Å from the O, the vacant site, the H or the middle of two H.", "film's_making": "The film is modelled by 8 cubic, periodic and stoichiometric cells of 180 atoms, with no surface and no hydrogen of their own. A learned potential cooled each from a melt, at 10 K/ps from 1,900 to 700 K, at no pressure. r²SCAN relaxed the cells to zero pressure, though a cube keeps a shear stress of about 1 GPa, and aged them: it put a vacancy (neutral, and +2) or a proton at each O, or a hydride beside each metal atom, relaxed, undid that and relaxed again, and kept any form that was over 0.04 eV lower with no O–O or metal–metal bond. A wider search can still find lower ones. A sputtered or ALD film isn't made so, and its structure may differ.", "known_errors": "At 34 sites r²SCAN's search was repeated with twice the effort and another seed. Of their 50 lowest barriers, 37 stayed within 0.05 eV. The rest moved by a median of 24%, and three several-fold, mostly as the defect began in another form. At the full cutoff and with opposite finite differences, 12 hops' r²SCAN prefactors moved by 0.08 of a decade (root mean square; 20%), but the harmonic approximation itself wasn't tested. Converged again in cells eight times as large, in r²SCAN at the lower cutoff, 61 barriers moved by 0.10 eV (root mean square; 12% of their mean), and most where the defect rearranges the film widely. Nine more had saddles whose filled level lay over r²SCAN's conduction edge or within 0.3 eV of it, and at least four of those ionised. Even with their electrons kept at the defect, the nine fell by 25% on average (17% in HSE06 at those structures), and two by over 75%. At the same structures, 31 r²SCAN barriers differed in VASP by 0.05 eV (root mean square; 6%). Against the RPA at the same structures, 36 barriers of defects with H were on average 12% lower in r²SCAN, and 7 to 8% in HSE06 and DD-PBE0, while HISS's scattered by 12%. For 24 of bare vacancies, the root mean square difference was 5% in HSE06 and DD-PBE0, 10% in r²SCAN and 14% in HISS. ", "lab_check": "We found no measured barrier or rate that is known to be this defect's, so these values are unchecked. Models of films' anneals and transistors' drift that were built on like calculations have missed their tests against measurements.", "cell": {"atoms": "In36 Ga36 O108", "side_Å": 13.16, "film's_density_g/cm³": 6.02}, "site": "cell 8, site 169 (In2Ga2), an O that was chosen at random, apart from its cell's others", "charges": [{"charge": "+2", "start": {"vacant_O_site_in_the_perfect_film,_which_isn't_the_chosen_one": {"its_metals_(and_how_many_O_each_has)": "Ga at 1.86 Å (5 O), In at 2.04 Å (5 O), In at 2.11 Å (6 O)", "Bader_charge_e": -1.29, "electron's_potential_energy_over_the_mean_at_O_eV": 0.39}}, "search": "19 relaxations at neighbouring places, 42 NEBs and 48 saddles, after pooling with another search in this cell", "hops": [{"hop": "the vacancy moves", "saddles_on_the_way": 4, "at_the_highest": "a rearrangement on the way", "film's_change": {"furthest_move": "O by 1.52 Å", "move_over_0.5_Å": "8 O, 2 Ga and 1 In", "bonds_broken": "5 In–O and 3 Ga–O", "bonds_made": "4 In–O and 4 Ga–O"}, "saddle": {"its_unstable_mode_moves_most": "O", "moving_O's_metals": "Ga at 1.85 Å (4 O), In at 2.05 Å (6 O), In at 2.13 Å (6 O)", "atoms_within_3.5_Å_of_the_moving_O_xyz": "O 0.00 0.00 0.00; Ga 1.06 -0.47 1.43; In -0.58 1.91 0.45; In -1.09 -0.57 -1.74; Ga -1.84 -1.22 1.30; O -1.18 1.61 -1.74; O 1.24 1.28 1.98; O -0.31 -1.13 2.43; O 2.26 -1.48 0.45; O -2.75 -0.46 -0.20; O -0.65 -2.56 -0.95; In 2.80 0.05 -1.10; O 2.02 -1.43 -2.33; O 2.74 2.08 -0.42; O -0.10 -0.07 -3.47", "imaginary_wavenumber_cm⁻¹": 147}, "end": {"metals_about_the_emptied_site": "In3Ga"}, "end_over_the_start_eV": {"r²SCAN": 0.44, "HSE06": 0.41, "DD-PBE0": 0.43, "HISS": 0.58, "HSE06, relaxed": 0.39}, "barrier_eV": {"r²SCAN": 0.67, "HSE06": 0.71, "DD-PBE0": 0.74, "HISS": 0.92, "HSE06, relaxed": 0.69}, "barrier's_range_across_methods": {"eV": 0.25, "percent_of_their_mean": 33}, "zero-point_change_eV": -0.04, "rates": {"100 °C": {"prefactor_THz": 52.0, "log10_of_the_rate_per_second": {"r²SCAN": 4.7, "HSE06": 4.2, "DD-PBE0": 3.8, "HISS": 1.3, "HSE06, relaxed": 4.4}, "range_in_decades": 3.3}, "250 °C": {"prefactor_THz": 46.0, "log10_of_the_rate_per_second": {"r²SCAN": 7.2, "HSE06": 6.9, "DD-PBE0": 6.6, "HISS": 4.8, "HSE06, relaxed": 7.0}, "range_in_decades": 2.4}, "400 °C": {"prefactor_THz": 43.0, "log10_of_the_rate_per_second": {"r²SCAN": 8.6, "HSE06": 8.4, "DD-PBE0": 8.1, "HISS": 6.8, "HSE06, relaxed": 8.5}, "range_in_decades": 1.9}}}, {"hop": "the vacancy moves", "saddles_on_the_way": 4, "at_the_highest": "a rearrangement on the way", "film's_change": {"furthest_move": "O by 2.03 Å", "move_over_0.5_Å": "3 O and 2 Ga", "bonds_broken": "1 In–O and 5 Ga–O", "bonds_made": "2 In–O and 3 Ga–O"}, "saddle": {"its_unstable_mode_moves_most": "O", "moving_O's_metals": "Ga at 1.88 Å (4 O), In at 2.09 Å (5 O)", "atoms_within_3.5_Å_of_the_moving_O_xyz": "O 0.00 0.00 0.00; Ga 1.23 1.34 0.47; In 0.06 -2.08 0.16; Ga 1.15 0.16 -2.15; O 2.38 0.49 -0.70; Ga -1.12 2.03 -1.18; O -0.06 2.66 0.21; O -2.00 -1.97 -0.19; O 0.31 1.84 -2.35; O -2.74 1.33 -0.64; O 0.31 -1.38 -2.79; O -2.09 -0.03 2.42; O 2.41 -0.80 1.98; In -0.22 -0.27 3.26; O -0.50 -2.30 2.29; O 1.92 -2.73 -0.60; Ga -2.58 -1.65 1.58", "imaginary_wavenumber_cm⁻¹": 133}, "end": {"metals_about_the_emptied_site": "InGa3"}, "end_over_the_start_eV": {"r²SCAN": -0.11, "HSE06": -0.25, "DD-PBE0": -0.27, "HISS": -0.4, "HSE06, relaxed": -0.27}, "barrier_eV": {"r²SCAN": 0.94, "HSE06": 0.92, "DD-PBE0": 0.92, "HISS": 0.96, "HSE06, relaxed": 0.9}, "barrier's_range_across_methods": {"eV": 0.06, "percent_of_their_mean": 6}, "zero-point_change_eV": 0.0, "other_saddles_that_slow_it": [{"over_r²SCAN's_highest_eV": {"r²SCAN": -0.03, "HSE06": -0.01, "DD-PBE0": 0.0, "HISS": 0.02}, "imaginary_wavenumber_cm⁻¹": 118, "zero-point_change_eV": -0.01, "prefactor_THz": {"100 °C": 3.7, "250 °C": 3.6, "400 °C": 3.6}}], "rates": {"100 °C": {"prefactor_THz": 3.4, "log10_of_the_rate_per_second": {"r²SCAN": -0.3, "HSE06": -0.1, "DD-PBE0": -0.2, "HISS": -0.9, "HSE06, relaxed": 0.1}, "range_in_decades": 1.0}, "250 °C": {"prefactor_THz": 3.5, "log10_of_the_rate_per_second": {"r²SCAN": 3.3, "HSE06": 3.4, "DD-PBE0": 3.4, "HISS": 2.9, "HSE06, relaxed": 3.6}, "range_in_decades": 0.7}, "400 °C": {"prefactor_THz": 3.5, "log10_of_the_rate_per_second": {"r²SCAN": 5.3, "HSE06": 5.4, "DD-PBE0": 5.4, "HISS": 5.0, "HSE06, relaxed": 5.5}, "range_in_decades": 0.6}}, "notes": ["Its rates count the other saddle given too, while the barrier and the prefactor beside them are those of r²SCAN's highest alone. A height over it is from single points at both saddles, as the search left them, with spin tested only at a narrow gap. Relaxed HSE06 takes HSE06's."]}, {"hop": "the vacancy moves", "saddles_on_the_way": 3, "film's_change": {"furthest_move": "O by 2.04 Å", "move_over_0.5_Å": "9 O, 4 Ga and 1 In", "bonds_broken": "3 In–O and 3 Ga–O", "bonds_made": "3 In–O and 5 Ga–O"}, "saddle": {"its_unstable_mode_moves_most": "O", "moving_O's_metals": "In at 2.03 Å (5 O), In at 2.05 Å (5 O)", "atoms_within_3.5_Å_of_the_moving_O_xyz": "O 0.00 0.00 0.00; In -0.90 0.99 1.53; In -0.51 -0.74 -1.84; O 2.61 -0.08 0.64; Ga 0.65 2.40 -1.28; Ga 1.75 -1.01 1.94; O -0.26 1.25 -2.55; O 0.67 0.19 2.78; O -2.78 1.03 0.58; O 1.31 -1.62 -2.45; In 2.86 -0.39 -1.48; O 2.31 1.74 -1.54; O -2.57 -0.82 -1.92; Ga -3.40 -0.48 -0.30", "imaginary_wavenumber_cm⁻¹": 151}, "end": {"metals_about_the_emptied_site": "In3Ga"}, "end_over_the_start_eV": {"r²SCAN": 1.27, "HSE06": 1.12, "DD-PBE0": 1.09, "HISS": 1.07, "HSE06, relaxed": 1.11}, "barrier_eV": {"r²SCAN": 1.8, "HSE06": 1.65, "DD-PBE0": 1.63, "HISS": 1.61, "HSE06, relaxed": 1.65}, "barrier's_range_across_methods": {"eV": 0.19, "percent_of_their_mean": 11}, "zero-point_change_eV": 0.07, "rates": {"100 °C": {"prefactor_THz": 0.023, "log10_of_the_rate_per_second": {"r²SCAN": -14.0, "HSE06": -12.0, "DD-PBE0": -11.7, "HISS": -11.4, "HSE06, relaxed": -11.9}, "range_in_decades": 2.5}, "250 °C": {"prefactor_THz": 0.03, "log10_of_the_rate_per_second": {"r²SCAN": -6.9, "HSE06": -5.5, "DD-PBE0": -5.2, "HISS": -5.1, "HSE06, relaxed": -5.4}, "range_in_decades": 1.8}, "400 °C": {"prefactor_THz": 0.034, "log10_of_the_rate_per_second": {"r²SCAN": -3.0, "HSE06": -1.9, "DD-PBE0": -1.7, "HISS": -1.6, "HSE06, relaxed": -1.8}, "range_in_decades": 1.4}}}]}, {"charge": "0", "start": {"vacant_O_site_in_the_perfect_film": {"its_metals_(and_how_many_O_each_has)": "Ga at 1.82 Å (4 O), Ga at 2.01 Å (5 O), In at 2.16 Å (6 O), In at 2.20 Å (7 O)", "Bader_charge_e": -1.3, "electron's_potential_energy_over_the_mean_at_O_eV": -0.1}, "trapped_electrons": {"of_the_highest_filled_level": "Ga with 3 O has 24% (and gains 0.74 e), In with 5 O has 9% (and gains 0.26 e)", "closest_of_those_metals": "Ga–In at 2.86 Å, against 3.71 in the perfect film"}}, "search": "13 relaxations at neighbouring places, 11 NEBs and 17 saddles", "ionising": "It can give electrons to the conduction band. In r²SCAN the lowest such way found has its top 0.14 eV over the start. That is only an upper bound, and has no rate, since the band lies well over its true edge at this k-point.", "hops": "None with a converged saddle and its electrons trapped all the way was found within about 3.5 eV, which doesn't show that there is none."}], "note_on_the_runs": "A run of rough relaxations has up to four, with the time of all and the steps of the longest.", "run_times": ["rough r²SCAN relaxations of a search, in our DFT code, 7 runs (179 atoms): 40 to 582 s each on 8 vCPUs (AMD EPYC).", "rough r²SCAN bands, with their saddles and descents, in our DFT code, 53 runs (179 atoms): 161 to 1,599 s each on 8 vCPUs (AMD EPYC, AMD EPYC 9755, Intel Xeon).", "a rough r²SCAN saddle and its descents, in our DFT code, 2 runs (179 atoms): 446 to 519 s each on 4 vCPUs (AMD EPYC, Intel Xeon).", "rough r²SCAN relaxations of a search, in our DFT code, 3 runs (179 atoms): 551 to 1,049 s each on 4 vCPUs (AMD EPYC 9755).", "r²SCAN saddle search and single point, in our DFT code, 4 runs (179 atoms): 309 to 611 s each on 8 vCPUs (AMD EPYC, AMD EPYC 9755).", "single points in HSE06, DD-PBE0, HISS, with the search for lower states, in our DFT code, 3 runs (179 atoms): 44 to 53 s each on one H200.", "HSE06 saddle search and single point, in our DFT code, 2 runs (179 atoms): 35 to 45 s each on one H200.", "r²SCAN relaxation and single point, in our DFT code, 3 runs (179 atoms): 295 to 332 s each on 8 vCPUs (AMD EPYC, AMD EPYC 9755).", "single points in HSE06, DD-PBE0, HISS, with the search for lower states, in our DFT code, 3 runs (179 atoms): 39 to 53 s each on one H100.", "HSE06 relaxation and single point, in our DFT code, 2 runs (179 atoms): 22 to 28 s each on one H100.", "the whole cell's rough r²SCAN force constants, by finite differences, in our DFT code, 4 runs (179 atoms): 183 to 234 s each on one H100.", "the whole cell's rough r²SCAN force constants, by finite differences, in our DFT code, 2 runs (179 atoms): 178 to 182 s each on one H200.", "HSE06 relaxation and single point, in our DFT code (179 atoms): 23 s on one H200.", "HSE06 saddle search and single point, in our DFT code (179 atoms): 51 s on one H100.", "single points in r²SCAN, HSE06, DD-PBE0, HISS, with the search for lower states, in our DFT code, 4 runs (179 atoms): 41 to 63 s each on one H100."]}